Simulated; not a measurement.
{"formula": "Bi2MgO4", "space_group": "P4_2/mbc", "property": "orbital make-up of the electronic states", "method": {"name": "r²SCAN, with Löwdin's projections of the states", "program": "our DFT code", "known_error": "In our tests on 61 crystals, our DFT code and VASP agreed within 0.05 eV on a centre and 1 point on a share nine times in ten, but another choice of orbitals often changes a share by 10 to 60% of itself, and typically moves a centre by 0.1 eV, or by 0.3 for an early metal's d and 0.7 for a metal's p."}, "notes": ["Our DFT code projects the states on free atoms' orbitals, made orthogonal by Löwdin's method, and our own script averages over energy, so counts and shares are approximate.", "A shell's centre is the mean energy of the middle 80% of its filled states, over all its element's atoms, and its marks are the means around their 10% and 90% points. Its count includes its share of the bonds, so a formally empty shell has one too.", "What a shell has below the lowest energy that is counted, as in the 2s bands of N, O and F, is left out, so its count can be short.", "Energies are from the valence-band top, and states are counted down to −12 eV, or −17 for Bi 6s. A shell may have gaps between its marks, so its centre is a mean and needn't be a level. Weight in a distant band can pull a mark far out, and the centre too.", "The shares of the highest filled and the lowest empty state are means over any states that are degenerate with them. Those within 0.3 eV can differ, since a flatter band nearby can outweigh that state.", "The rest of the states lies in shells that aren't named, such as most elements' outer s, or in no orbital, as between the atoms. Most metals' empty p shells aren't projected on, so their neighbours' counts and shares take in part of that weight.", "These states are calculated without spin–orbit coupling, which would split Bi 6p.", "The remaining notes are on the crystal's structure and ground state.", "With spin–orbit coupling a gap in r²SCAN is usually too narrow, so it needn't be nearer the real one than the gap without."], "caution": "The crystal's structure or ground state is in some doubt; see the notes after the results.", "structure": {"cell": {"a": 8.553, "c": 6.183}, "sites": [["Bi", "8h", 0.1612, 0.1697, 0], ["Mg", "4d", 0, 0.5, 0.25], ["O", "8g", 0.173, 0.673, 0.25], ["O", "8h", 0.1392, 0.4085, 0]], "relaxed_in": "r²SCAN", "starting_structure": "a guess, made by putting other elements into another crystal's structure, and relaxing or resizing it with learned potentials"}, "values": {"filled_shells": {"Bi 6s": {"electrons_per_atom": 1.6, "centre_eV": -8.22, "lower_mark_eV": -10.0, "upper_mark_eV": -1.7}, "Bi 6p": {"electrons_per_atom": 1.6, "centre_eV": -3.11, "lower_mark_eV": -4.7, "upper_mark_eV": -1.0}, "O 2p": {"electrons_per_atom": 5.1, "centre_eV": -2.15, "lower_mark_eV": -4.9, "upper_mark_eV": -0.6}}, "shares_within_0.3_eV_of_the_valence_band_top_percent": {"O 2p": 79, "Bi 6s": 10, "Bi 6p": 8, "the rest": 3}, "shares_within_0.3_eV_of_the_conduction_band_bottom_percent": {"Bi 6p": 62, "O 2p": 22, "Bi 6s": 1, "the rest": 15}, "shares_of_the_highest_filled_state_percent": {"O 2p": 79, "Bi 6s": 11, "Bi 6p": 8, "the rest": 2}, "shares_of_the_lowest_empty_state_percent": {"Bi 6p": 58, "O 2p": 24, "the rest": 17}}, "ground_state": {"method": "r²SCAN", "program": "our DFT code", "energy_above_hull_meV_per_atom": 10, "magnetic_order": "none"}, "notes_on_the_results": {"notes": ["The remaining notes are on the crystal's structure and ground state.", "Learned potentials relaxed some other structures of this formula and put them higher, and DFT didn't calculate them, so one may still be lower.", "Without spin–orbit coupling, a wide gap in r²SCAN of an oxide of Bi is typically within about 10% of the measured edge of absorption."]}, "run_times": {"this_property": ["Our DFT code, r²SCAN single point with density of states (28 atoms, 36 k-points, 441-point k-mesh for the density of states): 31 s on 16 vCPUs (AMD EPYC)."]}}